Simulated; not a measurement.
{"material": "amorphous Si₈₆Al₈Ti₆ oxynitride with 29% N", "family": "silicate, aluminate and oxynitride glasses", "design": {"Al": 8, "Mg": 0, "Sr": 0, "La": 0, "Y": 0, "Sc": 0, "Ta": 0, "Ti": 6, "nitrogen": 29}, "nominal_atomic_percent": {"Si": 31.71, "Al": 2.95, "Ti": 2.21, "O": 44.82, "N": 18.31}, "method": "One small cell of this glass, which a learned potential quenched from the melt. r²SCAN in the DFT code relaxed the atoms without spin, in a cell whose volume the potential had set, and HSE06 was run on the result. A gap lies between a cell's highest filled and lowest empty levels at Γ, so tail and defect states count. The formation energy is from the elements' crystals and O₂ and N₂ molecules, with no correction. The quench is many orders of magnitude faster than any real melt's, and the glass has no hydrogen or pores, so a deposited film may be denser or lighter. This composition may crystallise, unmix or lose nitrogen when it is really melted.", "check_against_measurements": "None of these values has been checked against measurements.", "atoms_in_the_cell": {"Al": 2, "N": 14, "O": 36, "Si": 25, "Ti": 2}, "shows_crystalline_order": false, "formation_energy_ev_per_atom": -2.317, "r2scan_gap_ev": 1.983, "hse06_gap_ev": 3.177, "relaxation": {"converged": true, "steps": 17, "energy_change_ev": -0.215, "largest_force_left_ev_per_angstrom": 0.045}, "structure_from_the_learned_potential": {"cubic_cell_side_angstrom": 10.125, "positions_angstrom": {"Al": [[2.068, 0.21, 4.525], [3.899, 8.173, 0.655]], "N": [[8.219, 5.513, 7.895], [8.935, 1.745, 1.148], [6.771, 0.39, 8.697], [9.2, 5.931, 2.853], [9.721, 1.271, 8.446], [2.167, 8.671, 5.459], [6.918, 6.841, 1.35], [7.125, 9.785, 1.553], [1.464, 5.532, 1.367], [9.587, 7.219, 0.31], [0.537, 0.971, 5.33], [0.678, 6.465, 6.63], [4.556, 9.668, 7.004], [1.695, 5.826, 9.14]], "O": [[3.579, 0.907, 5.035], [2.537, 1.466, 7.454], [7.809, 3.651, 3.038], [3.062, 4.698, 7.257], [6.607, 5.734, 4.1], [9.49, 8.749, 5.506], [5.099, 2.022, 1.105], [0.791, 3.226, 9.953], [3.275, 3.244, 2.824], [1.294, 0.693, 0.4], [8.111, 0.888, 6.371], [4.769, 2.613, 6.808], [2.02, 8.272, 0.743], [8.836, 4.926, 5.276], [0.145, 3.834, 7.148], [4.181, 4.451, 4.947], [3.287, 3.72, 0.224], [9.853, 9.402, 1.919], [4.764, 9.411, 9.749], [1.749, 5.192, 3.956], [6.313, 5.009, 9.541], [5.663, 5.219, 6.994], [6.155, 7.685, 8.269], [8.496, 4.481, 0.572], [4.808, 8.475, 2.088], [1.999, 3.045, 5.277], [7.207, 7.194, 6.091], [4.735, 7.532, 5.217], [2.1, 10.011, 2.815], [7.609, 2.866, 8.532], [6.836, 8.275, 3.733], [4.362, 6.582, 0.226], [3.219, 7.303, 7.403], [5.263, 4.603, 1.733], [0.189, 3.563, 2.547], [8.49, 0.534, 3.753]], "Si": [[9.513, 5.2, 6.741], [0.648, 5.13, 2.765], [1.849, 4.448, 0.066], [8.867, 3.296, 1.841], [8.583, 6.384, 1.271], [3.913, 1.18, 6.587], [8.064, 5.066, 3.873], [5.669, 5.797, 0.702], [4.229, 3.367, 1.51], [8.097, 1.321, 7.989], [4.46, 4.222, 6.538], [1.042, 6.81, 0.286], [9.145, 0.284, 5.234], [7.742, 4.373, 9.096], [6.269, 7.19, 4.779], [5.639, 9.255, 8.278], [8.603, 0.311, 2.14], [0.719, 7.97, 5.856], [2.807, 3.939, 4.234], [6.753, 6.38, 7.424], [3.698, 8.332, 6.208], [6.411, 8.333, 2.164], [2.186, 6.045, 7.556], [1.275, 9.656, 1.513], [0.135, 1.712, 9.963]], "Ti": [[1.034, 2.228, 6.662], [6.029, 0.628, 0.357]]}}, "structure_relaxed_by_dft": {"cubic_cell_side_angstrom": 10.125, "positions_angstrom": {"Al": [[2.074, 0.211, 4.515], [3.863, 8.197, 0.574]], "N": [[8.219, 5.487, 7.89], [9.042, 1.72, 1.226], [6.716, 0.35, 8.796], [9.199, 5.991, 2.854], [9.685, 1.244, 8.51], [2.161, 8.684, 5.473], [6.9, 6.913, 1.41], [7.223, 9.797, 1.584], [1.441, 5.542, 1.356], [9.571, 7.254, 0.239], [0.547, 0.959, 5.354], [0.693, 6.437, 6.62], [4.58, 9.67, 6.918], [1.7, 5.817, 9.136]], "O": [[3.586, 0.932, 4.97], [2.55, 1.45, 7.387], [7.809, 3.687, 3.01], [3.065, 4.682, 7.24], [6.597, 5.757, 4.073], [9.498, 8.737, 5.534], [5.078, 1.966, 1.103], [0.84, 3.197, 9.969], [3.299, 3.253, 2.81], [1.332, 0.67, 0.416], [8.086, 0.829, 6.449], [4.774, 2.604, 6.76], [2.01, 8.247, 0.726], [8.842, 4.936, 5.256], [0.143, 3.835, 7.155], [4.187, 4.462, 4.935], [3.328, 3.754, 0.233], [9.895, 9.377, 1.995], [4.616, 9.369, 9.581], [1.764, 5.205, 3.937], [6.351, 5.105, 9.516], [5.645, 5.226, 6.982], [6.123, 7.674, 8.263], [8.489, 4.307, 0.499], [4.89, 8.874, 1.832], [2.011, 3.064, 5.258], [7.181, 7.181, 6.1], [4.675, 7.456, 5.222], [2.168, 9.936, 2.812], [7.54, 2.853, 8.48], [6.663, 8.32, 3.774], [4.38, 6.594, 0.379], [3.201, 7.305, 7.421], [5.348, 4.546, 1.71], [0.166, 3.608, 2.556], [8.503, 0.504, 3.813]], "Si": [[9.506, 5.175, 6.735], [0.645, 5.146, 2.767], [1.867, 4.438, 0.082], [8.866, 3.298, 1.814], [8.601, 6.627, 1.363], [3.922, 1.184, 6.519], [8.051, 5.081, 3.856], [5.716, 5.794, 0.735], [4.267, 3.346, 1.501], [8.065, 1.288, 8.075], [4.463, 4.206, 6.519], [1.026, 6.793, 0.268], [9.143, 0.28, 5.31], [7.745, 4.326, 9.1], [6.221, 7.165, 4.811], [5.626, 9.256, 8.222], [8.673, 0.326, 2.195], [0.729, 7.957, 5.879], [2.824, 3.956, 4.214], [6.752, 6.359, 7.453], [3.682, 8.317, 6.211], [6.418, 8.427, 2.188], [2.197, 6.019, 7.548], [1.297, 9.643, 1.53], [0.159, 1.688, 9.992]], "Ti": [[1.06, 2.236, 6.625], [5.858, 0.43, 0.47]]}}, "run_times": ["a learned potential's quench at 7 K/ps in LAMMPS, 4 melts to a run, 4 runs (399 to 404 atoms): 4,977 to 5,112 s each on 4 vCPUs (AMD EPYC).", "a learned potential's quench of 6 small cells in LAMMPS (79 atoms): 254 s on 4 vCPUs (AMD EPYC).", "r²SCAN relaxation, 6 runs (76 to 81 atoms): 14 to 73 s each on 16 vCPUs (AMD EPYC).", "r²SCAN single point, 6 runs (76 to 81 atoms): 8 to 11 s each on 16 vCPUs (AMD EPYC).", "HSE06 single point, 6 runs (76 to 81 atoms): 17 to 24 s each on 16 vCPUs (AMD EPYC)."]}